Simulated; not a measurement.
{"formula": "Ca2Cu9Zn3", "space_group": "C222", "property": "Bader charges", "method": {"name": "r²SCAN, with Bader's analysis of the density", "program": "our DFT code", "known_error": "In our tests on over 100 crystals, our DFT code's and VASP's mean charges of an element differed by 0.01 e in the median, and by about 0.3 e at most, in perchlorates, where our DFT code's match a calculation with all the electrons."}, "notes": ["Sites are numbered by element in the order of the structure's list, and are given only where an element's atoms differ by 0.05 e or more.", "A Bader charge is not an oxidation state: in a salt it's usually smaller, and in an alloy it also counts how the atoms share the space.", "Our own script averages the atoms' charges, and gives any maximum of the density on a bond between two like atoms of a non-metal or metalloid to those atoms.", "Electrons between the atoms, as in an electride, count as an atom's unless the density has a maximum there."], "values": {"mean_charges_e": {"Ca": 1.35, "Cu": -0.32, "Zn": 0.06}, "charges_of_unlike_sites_e": {"Cu1": -0.18, "Cu2": -0.36, "Cu3": -0.32, "Cu4": -0.34}, "mean_basin_volumes_Å3": {"Ca": 12.3, "Cu": 15.0, "Zn": 13.9}}, "structure": {"cell": {"a": 4.934, "b": 9.037, "c": 9.05}, "sites": [["Ca", "4k", 0.25, 0.25, 0.2487], ["Cu", "2a", 0, 0, 0], ["Cu", "4k", 0.25, 0.25, 0.5597], ["Cu", "4k", 0.25, 0.25, 0.9415], ["Cu", "8l", 0.2475, 0.0595, 0.752], ["Zn", "2b", 0, 0.5, 0], ["Zn", "2c", 0.5, 0, 0.5], ["Zn", "2d", 0, 0, 0.5]], "relaxed_in": "r²SCAN", "starting_structure": "a guess, made by putting other elements into another crystal's structure, and relaxing or resizing it with learned potentials"}, "ground_state": {"method": "r²SCAN", "program": "our DFT code", "energy_above_hull_meV_per_atom": 51, "magnetic_order": "none"}, "run_times": {"this_property": ["Our DFT code, r²SCAN single point with Bader charges (14 atoms, 500 k-points): 39 s on 16 vCPUs (AMD EPYC)."]}}